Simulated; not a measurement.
{"material": "Im-3m Li(100) on P4₂/mnm TiO₂(100)", "family": "metals on semiconductors and insulators", "design": {"substrate": "TiO2", "film": "Li", "fit": 1}, "method": "One abrupt interface between two stoichiometric slabs in vacuum, at 0 K, with the film strained to the substrate. Indices are on the axes of each space group's standard setting. Each crystal was relaxed beforehand in r²SCAN+rVV10 in VASP. The learned potential PET-MAD ranked its faces and endings, and with D3 chose the arrangement, and but for magnetic metals and some other magnets set the film's thinning and inner displacements and each slab's far face, which DFT holds as they are. r²SCAN+rVV10 in our DFT code (PAW, 480 eV, dipole correction) relaxed up to 6 Å on each side of the interface, and the same atoms of each slab alone, for up to three pairs of endings. The values are those of the pair with the highest work of separation less the cost of its two cuts, which is the potential's less what the bare slabs gain in DFT. Band edges are those of the unstrained bulk crystals in HSE06, plus any spin–orbit shift from r²SCAN in VASP, lined up by the atoms' potentials in each slab's middle, and followed to the interface along any field there.", "check_against_measurements": {"summary": "The barriers were compared with published measurements on 249 pairs, whatever face was measured and with a pair's two barriers related by its measured gap, and were 0.45 eV off for electrons and 0.53 for holes (root mean square), with the largest misses on wide gaps. Their differences between two substrates under one metal beat predicting none, though for electrons only narrowly without the gaps of over 5 eV, but those between two metals on one substrate didn't: they were 0.44 eV off against 0.38, though 70% of those measured at 0.2 eV or more had the right sign. The works were compared with those of 62 pairs, mostly from liquid drops on ceramics or glass and then raised by 28% (the median by which the solid metals' calculated surface energies exceed their liquids' measured surface tensions), and were 0.76 J/m² too high on average, most of all on nitrides, SiC and diamond, and their differences were worse than predicting none (1.04 against 0.54 J/m²). The dipole is unchecked. Where two metals' barriers were calculated to differ by 0.65 eV or more, the measured difference was typically a third of that, so a ranking of metals is the calculation's, and may not hold in real contacts. The 25 electron barriers that were calculated at 0.6 eV or less, with 1.5 eV or more for holes, were 0.5 eV too low on average. About a fifth of the library was added after this comparison: most of its magnets, ordered alloys and semimetals, every crystal of over 24 atoms, and those with Pr, Nd or a noble gas. Eleven electron barriers with those metals, seven of them Cr's, were then 0.77 eV off, or 0.43 without Cr on BN, which was 2.2 eV too low. Three more were stopped unfinished.", "properties": {"electron barrier": {"bar": "missed, with an error in a change of substrate of 0.63 eV, against a bar of 0.40 and 1.31 for predicting no change", "least_change_taken_as_resolved": "0.65 eV"}, "hole barrier": {"bar": "missed, with an error in a change of substrate of 0.80 eV, against a bar of 0.40 and 1.71 for predicting no change", "least_change_taken_as_resolved": "0.8 eV"}}, "failed": {"a barrier's change between two metals on one substrate": "an error of 0.44 eV, against a bar of 0.40 and 0.38 for predicting no change", "work of separation": "an error in a change of 1.04 J/m², against a bar of 0.45 and 0.54 for predicting no change"}}, "known_limit": "Against measurements of liquid metals on crystals with a gap, this method's works of separation did worse than predicting no change. They are those of ideal, clean faces, and can be many times the measured ones, above all on diamond, SiC and nitrides.", "warnings": ["Nothing tests how far the two crystals would react in time, or whether this interface could be grown. Other faces, endings or oxygen contents can give very different values."], "caution": "Some of these results are doubtful; see the notes after them.", "substrate": {"formula": "TiO2", "space_group": "P4_2/mnm", "lattice_lengths_A": [4.587, 4.587, 2.957], "face": "(100)", "cells_in_the_ending": 1, "outer_planes_before_relaxing": "O, Ti at 0.9 Å, O at 1.8 Å, O at 2.3 Å", "on_the_relaxed_bare_face": "each element's outermost atom lies at a depth of 0.0 Å for O and 1.0 Å for Ti", "hse06_gap_eV": 3.37, "r2scan_rvv10_gap_without_spin_orbit_coupling_eV": 2.21, "spin_orbit_coupling_included": false, "bare_ionisation_energy_eV": 8.38, "bare_electron_affinity_eV": 5.0}, "film": {"formula": "Li", "space_group": "Im-3m", "lattice_lengths_A": [3.474, 3.474, 3.474], "face": "(100)", "cells_in_the_ending": 1, "outer_planes_before_relaxing": "Li, Li at 1.7 Å", "note": "The lattice lengths are the unstrained crystal's, and the bare levels the strained film's.", "bare_work_function_eV": 3.09}, "fit": "6 cells of Li(100) on 5 of TiO₂(100), with [02-1] along [012], in 67.8 Å² and 162 atoms; the film is strained by −1.6% and −4.8% in the plane and +6.5% along its normal", "values": {"electron_barrier_eV": 0.46, "hole_barrier_eV": 2.92, "work_of_separation_J_per_m2": 1.86, "shortest_distance_across_A": 1.81, "interface_dipole_eV": -2.37}, "standard_errors": {"electron_barrier_eV": 0.2, "hole_barrier_eV": 0.2, "interface_dipole_eV": 0.2}, "definitions": {"electron_barrier_eV": "The substrate's conduction edge less the Fermi level.", "hole_barrier_eV": "The Fermi level less the substrate's valence edge.", "work_of_separation_J_per_m2": "The energy to part the interface into two relaxed slabs, with the film still strained.", "shortest_distance_across_A": "The shortest distance between an atom of the substrate and one of the film.", "interface_dipole_eV": "How far joining raises the film's levels against the substrate's, from where a common vacuum level puts them.", "standard_errors": "Rough allowances for tied endings, a field in a slab, charge in r²SCAN's bands or a semimetal's gap on the k-mesh. They aren't statistical, and leave out the method's own error."}, "search": ["the learned potential PET-MAD, with D3's dispersion, relaxed 32 placings, and has a work of separation of 2.19 J/m² for this one", "TiO₂ ends, before relaxing and in one cell of its face, in O, Ti at 0.9 Å, O at 1.8 Å, O at 2.3 Å"], "other_endings": [], "bonding": "shortest distance across 1.81 Å (Li–O, the film's atom first); contacts within 1.17 times their covalent radii and 0.7 Å of both atoms' shortest: Li–O 25.1 per nm² at 1.81–2.11 Å, Li–Ti 1.5 per nm² at 2.59 Å", "structure": {"cell_A": [[-5.915, 4.587, 0.0], [-2.957, -9.175, 0.0], [0.0, 0.0, 43.2]], "symbols": "O Ti O O Ti O O Ti O O Ti O O Ti O O Ti O O Ti O O Ti O O Ti O O Ti O O Ti O O Ti O O Ti O O Ti O O Ti O O Ti O O Ti O O Ti O O Ti O O Ti O O Ti O O Ti O O Ti O O Ti O O Ti O O Ti O O Ti O O Ti O O Ti O O Ti O O Ti O O Ti O O Ti O O Ti O O Ti O O Ti O O Ti O O Ti O O Ti O O Ti O Li Li Li Li Li Li Li Li Li Li Li Li Li Li Li Li Li Li Li Li Li Li Li Li Li Li Li Li Li Li Li Li Li Li Li Li Li Li Li Li Li Li", "substrate_atoms": 120, "positions_from_the_learned_potential_A": [[-5.92, -2.87, 6.84], [-4.44, -2.38, 7.82], [-5.91, -1.17, 8.6], [-4.44, -3.58, 9.19], [-5.92, -4.62, 10.06], [-4.44, -0.85, 10.96], [-5.91, -3.14, 11.47], [-4.44, -2.29, 12.37], [-5.91, -1.4, 13.27], [-4.44, -3.69, 13.77], [-5.91, -4.59, 14.67], [-4.44, -0.9, 15.57], [-5.91, -3.19, 16.06], [-4.44, -2.29, 16.96], [-5.91, -1.4, 17.86], [-4.44, -3.69, 18.36], [-5.91, -4.59, 19.26], [-4.44, -0.89, 20.22], [-5.9, -3.24, 20.79], [-4.43, -2.26, 21.54], [-5.91, -1.28, 22.53], [-4.41, -3.34, 23.26], [-5.91, -4.56, 23.67], [-4.37, -0.45, 25.08], [-5.92, 1.71, 6.84], [-4.44, 2.21, 7.82], [-5.91, 3.41, 8.6], [-4.44, 1.0, 9.19], [-5.92, -0.03, 10.06], [-7.39, -5.44, 10.96], [-5.91, 1.45, 11.47], [-4.44, 2.29, 12.37], [-5.91, 3.19, 13.27], [-4.44, 0.9, 13.77], [-5.91, 0.0, 14.67], [-7.39, -5.49, 15.57], [-5.91, 1.4, 16.06], [-4.44, 2.29, 16.96], [-5.91, 3.19, 17.86], [-4.44, 0.9, 18.36], [-5.91, 0.0, 19.26], [-7.4, -5.49, 20.19], [-5.93, 1.36, 20.75], [-4.44, 2.29, 21.5], [-5.92, 3.27, 22.49], [-4.46, 1.12, 23.13], [-5.89, -0.04, 23.8], [-7.36, -5.06, 24.94], [-2.96, -2.87, 6.84], [-1.48, -2.38, 7.82], [-2.95, -1.17, 8.6], [-1.48, -3.58, 9.19], [-2.97, -4.62, 10.06], [-1.48, -0.85, 10.96], [-2.96, -3.14, 11.47], [-1.48, -2.29, 12.37], [-2.96, -1.4, 13.27], [-1.48, -3.69, 13.77], [-2.96, -4.59, 14.67], [-1.48, -0.9, 15.57], [-2.96, -3.19, 16.06], [-1.48, -2.29, 16.96], [-2.96, -1.4, 17.86], [-1.48, -3.69, 18.36], [-2.96, -4.59, 19.26], [-1.49, -0.91, 20.21], [-2.97, -3.23, 20.78], [-1.49, -2.28, 21.51], [-2.94, -1.29, 22.56], [-1.47, -3.45, 23.25], [-2.97, -4.64, 23.74], [-1.38, -0.55, 24.96], [-2.96, 1.71, 6.84], [-4.44, -6.96, 7.82], [-5.91, -5.76, 8.6], [-1.48, 1.0, 9.19], [-2.97, -0.03, 10.06], [-4.44, -5.44, 10.96], [-2.96, 1.45, 11.47], [-4.44, -6.88, 12.37], [-5.91, -5.98, 13.27], [-1.48, 0.9, 13.77], [-2.96, 0.0, 14.67], [-4.44, -5.49, 15.57], [-2.96, 1.4, 16.06], [-4.44, -6.88, 16.96], [-5.91, -5.98, 17.86], [-1.48, 0.9, 18.36], [-2.96, 0.0, 19.26], [-4.44, -5.49, 20.17], [-2.96, 1.36, 20.73], [-4.43, -6.87, 21.48], [-5.92, -5.88, 22.46], [-4.41, -8.01, 23.12], [-2.94, 0.1, 23.71], [-4.57, -5.1, 25.02], [-2.96, -7.46, 6.84], [-7.4, -2.38, 7.82], [-2.95, -5.76, 8.6], [-7.39, -3.58, 9.19], [-5.92, 4.55, 10.06], [-7.39, -0.85, 10.96], [-2.96, -7.72, 11.47], [-7.39, -2.29, 12.37], [-2.96, -5.98, 13.27], [-7.39, -3.69, 13.77], [0.0, 0.0, 14.67], [-7.39, -0.9, 15.57], [-2.96, -7.78, 16.06], [-7.39, -2.29, 16.96], [-2.96, -5.98, 17.86], [-7.39, -3.69, 18.36], [0.0, 0.0, 19.26], [-7.39, -0.9, 20.19], [-2.94, -7.81, 20.74], [-7.38, -2.27, 21.5], [-2.98, -5.85, 22.44], [-7.42, -3.36, 23.18], [-0.0, -0.01, 23.7], [-7.51, -0.74, 24.99], [-6.12, -6.55, 36.36], [-5.38, 3.39, 34.41], [-6.12, -6.56, 32.59], [-5.38, 3.38, 30.79], [-3.5, 2.71, 28.76], [-5.68, 3.84, 26.34], [-6.0, -6.3, 25.55], [-4.64, -1.96, 36.36], [-6.86, -1.2, 34.41], [-4.64, -1.97, 32.59], [-6.85, -1.21, 30.79], [-4.58, -1.9, 28.71], [-6.58, -0.89, 26.62], [-4.33, -2.31, 24.9], [-6.12, 1.1, 36.36], [-2.42, -2.73, 34.41], [-6.12, 1.09, 32.59], [-2.42, -2.74, 30.79], [-5.99, 1.02, 29.1], [-2.17, -3.02, 27.6], [-1.35, -2.36, 24.74], [-1.68, -0.43, 36.36], [-3.9, 0.33, 34.41], [-1.68, -0.44, 32.59], [-3.9, 0.32, 30.79], [-1.67, -0.58, 29.14], [-4.63, 0.8, 26.54], [-2.71, -0.61, 26.28], [-7.6, -3.49, 36.36], [-3.9, -7.32, 34.41], [-7.6, -3.5, 32.59], [-3.9, -7.33, 30.79], [-7.48, -3.27, 28.64], [-4.25, -7.53, 27.66], [-7.48, -2.61, 24.92], [-3.16, -5.02, 36.36], [-5.38, -4.26, 34.41], [-3.16, -5.03, 32.59], [-5.38, -4.27, 30.79], [-3.22, -5.12, 29.1], [-5.25, -4.22, 26.74], [-3.13, -5.47, 26.16]], "relaxed_positions_A": [[-5.92, -2.87, 6.84], [-4.44, -2.38, 7.82], [-5.91, -1.17, 8.6], [-4.44, -3.58, 9.19], [-5.92, -4.62, 10.06], [-4.44, -0.85, 10.96], [-5.91, -3.14, 11.47], [-4.44, -2.29, 12.37], [-5.91, -1.4, 13.27], [-4.44, -3.69, 13.77], [-5.91, -4.59, 14.67], [-4.44, -0.9, 15.57], [-5.91, -3.19, 16.06], [-4.44, -2.29, 16.96], [-5.91, -1.4, 17.86], [-4.44, -3.69, 18.36], [-5.91, -4.59, 19.26], [-4.43, -0.91, 20.2], [-5.9, -3.27, 20.74], [-4.47, -2.25, 21.56], [-5.9, -1.29, 22.58], [-4.4, -3.37, 23.28], [-5.89, -4.54, 23.67], [-4.16, -0.4, 25.1], [-5.92, 1.71, 6.84], [-4.44, 2.21, 7.82], [-5.91, 3.41, 8.6], [-4.44, 1.0, 9.19], [-5.92, -0.03, 10.06], [-7.39, -5.44, 10.96], [-5.91, 1.45, 11.47], [-4.44, 2.29, 12.37], [-5.91, 3.19, 13.27], [-4.44, 0.9, 13.77], [-5.91, 0.0, 14.67], [-7.39, -5.49, 15.57], [-5.91, 1.4, 16.06], [-4.44, 2.29, 16.96], [-5.91, 3.19, 17.86], [-4.44, 0.9, 18.36], [-5.91, 0.0, 19.26], [-7.4, -5.53, 20.16], [-5.93, 1.35, 20.74], [-4.43, 2.28, 21.48], [-5.91, 3.27, 22.48], [-4.46, 1.11, 23.12], [-5.88, -0.05, 23.91], [-7.39, -5.06, 24.92], [-2.96, -2.87, 6.84], [-1.48, -2.38, 7.82], [-2.95, -1.17, 8.6], [-1.48, -3.58, 9.19], [-2.97, -4.62, 10.06], [-1.48, -0.85, 10.96], [-2.96, -3.14, 11.47], [-1.48, -2.29, 12.37], [-2.96, -1.4, 13.27], [-1.48, -3.69, 13.77], [-2.96, -4.59, 14.67], [-1.48, -0.9, 15.57], [-2.96, -3.19, 16.06], [-1.48, -2.29, 16.96], [-2.96, -1.4, 17.86], [-1.48, -3.69, 18.36], [-2.96, -4.59, 19.26], [-1.49, -0.94, 20.19], [-2.97, -3.27, 20.76], [-1.52, -2.3, 21.5], [-2.91, -1.3, 22.55], [-1.46, -3.47, 23.29], [-2.92, -4.64, 23.8], [-1.34, -0.53, 24.93], [-2.96, 1.71, 6.84], [-4.44, -6.96, 7.82], [-5.91, -5.76, 8.6], [-1.48, 1.0, 9.19], [-2.97, -0.03, 10.06], [-4.44, -5.44, 10.96], [-2.96, 1.45, 11.47], [-4.44, -6.88, 12.37], [-5.91, -5.98, 13.27], [-1.48, 0.9, 13.77], [-2.96, 0.0, 14.67], [-4.44, -5.49, 15.57], [-2.96, 1.4, 16.06], [-4.44, -6.88, 16.96], [-5.91, -5.98, 17.86], [-1.48, 0.9, 18.36], [-2.96, 0.0, 19.26], [-4.44, -5.52, 20.14], [-2.95, 1.34, 20.74], [-4.39, -6.85, 21.47], [-5.93, -5.87, 22.44], [-4.4, -7.99, 23.13], [-2.94, 0.12, 23.66], [-4.62, -5.19, 24.99], [-2.96, -7.46, 6.84], [-7.4, -2.38, 7.82], [-2.95, -5.76, 8.6], [-7.39, -3.58, 9.19], [-5.92, 4.55, 10.06], [-7.39, -0.85, 10.96], [-2.96, -7.72, 11.47], [-7.39, -2.29, 12.37], [-2.96, -5.98, 13.27], [-7.39, -3.69, 13.77], [0.0, 0.0, 14.67], [-7.39, -0.9, 15.57], [-2.96, -7.78, 16.06], [-7.39, -2.29, 16.96], [-2.96, -5.98, 17.86], [-7.39, -3.69, 18.36], [0.0, 0.0, 19.26], [-7.38, -0.91, 20.17], [-2.94, -7.85, 20.74], [-7.35, -2.24, 21.53], [-3.0, -5.83, 22.44], [-7.41, -3.36, 23.19], [0.0, 0.0, 23.68], [-7.68, -0.86, 25.06], [-6.1, -6.59, 36.45], [-5.36, 3.34, 34.5], [-6.1, -6.6, 32.68], [-5.36, 3.33, 30.89], [-3.64, 2.87, 28.76], [-5.69, 3.87, 26.34], [-6.09, -6.31, 25.55], [-4.62, -2.01, 36.45], [-6.84, -1.24, 34.5], [-4.62, -2.01, 32.68], [-6.83, -1.25, 30.89], [-4.56, -1.99, 28.69], [-6.73, -1.01, 26.68], [-4.35, -2.25, 24.89], [-6.1, 1.05, 36.45], [-2.4, -2.77, 34.5], [-6.1, 1.04, 32.68], [-2.4, -2.78, 30.89], [-5.98, 0.96, 29.11], [-2.09, -3.18, 27.38], [-1.29, -2.33, 24.72], [-1.67, -0.48, 36.45], [-3.88, 0.29, 34.5], [-1.66, -0.48, 32.68], [-3.88, 0.28, 30.89], [-1.6, -0.8, 29.14], [-4.65, 0.69, 26.58], [-2.63, -0.64, 26.27], [-7.58, -3.54, 36.45], [-3.88, -7.36, 34.5], [-7.58, -3.54, 32.68], [-3.88, -7.37, 30.89], [-7.47, -3.27, 28.7], [-4.44, -7.58, 27.97], [-7.31, -2.65, 24.93], [-3.14, -5.06, 36.45], [-5.36, -4.3, 34.5], [-3.14, -5.07, 32.68], [-5.36, -4.31, 30.89], [-3.22, -5.12, 29.1], [-5.17, -4.18, 26.64], [-3.32, -5.83, 26.12]], "largest_force_eV_per_A": 0.069}, "notes_on_the_results": {"warnings": ["The Fermi level has reached r²SCAN's own conduction band, whose carriers hold it back, so the barriers are less sure. The edges are read just behind the relaxed atoms.", "The joined cell has rearranged, moving an atom of Li in Li by 1.8 Å, and another search could end elsewhere.", "In the joined cell, through much of the slab of Li, some distances between neighbours have changed by about 0.3 Å beyond any strain, so it may no longer have the structure that is named."]}, "run_times": ["structure search with the learned potential PET-MAD and D3 (162 atoms): 363 s on 16 vCPUs (Intel Xeon).", "r²SCAN+rVV10 potentials and edges of a bulk crystal in our DFT code (6 atoms): 4 s on 16 vCPUs (AMD EPYC).", "HSE06 band edges of a bulk crystal in our DFT code (6 atoms): 6 s on 16 vCPUs (AMD EPYC).", "r²SCAN+rVV10 relaxation of a slab in our DFT code, 3 runs (42 to 162 atoms): 11 to 275 s each on 16 vCPUs (AMD EPYC, Intel Xeon).", "r²SCAN+rVV10 single point of a slab in our DFT code, 3 runs (42 to 162 atoms): 10 to 229 s each on 16 vCPUs (AMD EPYC)."]}